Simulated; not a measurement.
{"material": "Pnma CaTiO₃(010) on Fm-3m Na₂S(111)", "family": "junctions of semiconductors and insulators", "design": {"substrate": "Na2S", "film": "CaTiO3", "fit": 1}, "method": "One abrupt interface between two stoichiometric slabs in vacuum, at 0 K, with the film strained to the substrate. Indices are on the axes of each space group's standard setting. Each crystal was relaxed beforehand in r²SCAN+rVV10 in VASP. The learned potential PET-MAD ranked its faces and endings, and with D3 chose the arrangement, and but for magnetic metals and some other magnets set the film's thinning and inner displacements and each slab's far face, which DFT holds as they are. r²SCAN+rVV10 in our DFT code (PAW, 480 eV, dipole correction) relaxed up to 6 Å on each side of the interface, and the same atoms of each slab alone, for up to three pairs of endings. The values are those of the pair with the highest work of separation less the cost of its two cuts, which is the potential's less what the bare slabs gain in DFT. Band edges are those of the unstrained bulk crystals in HSE06, plus any spin–orbit shift from r²SCAN in VASP, lined up by the atoms' potentials in each slab's middle, and followed to the interface along any field there.", "check_against_measurements": {"summary": "The valence offsets were compared with published measurements on 103 pairs, whatever face was measured, and the conduction offsets on 40, many of them derived from measured gaps. They were 0.91 and 0.93 eV off (root mean square). Half of the valence offsets were within 0.38 eV, but 19 missed by over 1 eV, and the worst by 3.9 eV. Sorted afterwards, those with a face that is said to be made neutral by a partly filled plane, or with a warning of a field, did no better than predicting no change, and those with a gap of over 6 eV were about 1.2 eV off. The work and the dipole are unchecked. About a fifth of the library was added after this comparison: most of its magnets, ordered alloys and semimetals, every crystal of over 24 atoms, and those with Pr, Nd or a noble gas.", "properties": {"valence offset": {"bar": "missed, with a mean error in a change of 0.92 eV, against a bar of 0.35 and 1.76 for predicting no change", "least_change_taken_as_resolved": "0.95 eV"}, "conduction offset": {"bar": "missed, with a mean error in a change of 0.70 eV, against a bar of 0.35 and 1.42 for predicting no change", "least_change_taken_as_resolved": "0.95 eV"}}}, "known_limit": "Our DFT code often warns that a k-mesh, which is shifted off Γ, lacks the crystal's symmetry. For 107 bulk crystals with that warning, the HSE06 gaps were within 0.1 eV of VASP's. Its effect on the slabs is untested.", "warnings": ["Nothing tests how far the two crystals would react in time, or whether this interface could be grown. Other faces, endings or oxygen contents can give very different values."], "caution": "Some of these results are doubtful; see the notes after them.", "substrate": {"formula": "Na2S", "space_group": "Fm-3m", "lattice_lengths_A": [6.476, 6.476, 6.476], "face": "(111)", "cells_in_the_ending": 1, "outer_planes_before_relaxing": "Na, S at 0.9 Å, Na at 1.9 Å", "on_the_relaxed_bare_face": "each element's outermost atom lies at a depth of 0.0 Å for Na and 0.8 Å for S", "hse06_gap_eV": 3.59, "r2scan_rvv10_gap_without_spin_orbit_coupling_eV": 3.07, "spin_orbit_coupling_included": false, "bare_ionisation_energy_eV": 4.67, "bare_electron_affinity_eV": 1.09}, "film": {"formula": "CaTiO3", "space_group": "Pnma", "lattice_lengths_A": [5.444, 7.62, 5.363], "face": "(010)", "cells_in_the_ending": 1, "outer_planes_before_relaxing": "O₂, Ti₂ at 0.3 Å, O₂ at 0.6 Å, Ca₂O₂ at 2.2 Å", "on_the_relaxed_bare_face": "each element's outermost atom lies at a depth of 0.0 Å for O, 0.4 Å for Ti and 2.0 Å for Ca", "note": "The lattice lengths are the unstrained crystal's, and the bare levels the strained film's.", "hse06_gap_eV": 3.93, "r2scan_rvv10_gap_without_spin_orbit_coupling_eV": 2.82, "spin_orbit_coupling_included": false, "bare_ionisation_energy_eV": 7.6, "bare_electron_affinity_eV": 3.67}, "fit": "3 cells of CaTiO₃(010) on 5 of Na₂S(111), with [101] along [1-21], in 90.8 Å² and 225 atoms; the film is strained by +3.9% and −0.3% in the plane and −0.9% along its normal", "values": {"valence_offset_eV": -1.75, "conduction_offset_eV": -1.41, "work_of_separation_J_per_m2": 0.94, "shortest_distance_across_A": 2.26, "interface_dipole_eV": 1.17, "alignment": "staggered (type II), with the lower conduction edge in CaTiO₃ and the higher valence edge in Na₂S"}, "standard_errors": {}, "definitions": {"valence_offset_eV": "The film's valence edge less the substrate's.", "conduction_offset_eV": "The film's conduction edge less the substrate's.", "work_of_separation_J_per_m2": "The energy to part the interface into two relaxed slabs, with the film still strained.", "shortest_distance_across_A": "The shortest distance between an atom of the substrate and one of the film.", "interface_dipole_eV": "How far joining raises the film's levels against the substrate's, from where a common vacuum level puts them."}, "search": ["the learned potential PET-MAD, with D3's dispersion, relaxed 32 placings of 2 pairs of endings, and has a work of separation of 1.08 J/m² for this one", "Na₂S ends, before relaxing and in one cell of its face, in Na, S at 0.9 Å, Na at 1.9 Å", "CaTiO₃ ends, before relaxing and in one cell of its face, in O₂, Ti₂ at 0.3 Å, O₂ at 0.6 Å, Ca₂O₂ at 2.2 Å"], "other_endings": ["in the same DFT with CaTiO₃ ending in Ca₂O₂, O₂ at 1.6 Å, Ti₂ at 1.9 Å, O₂ at 2.2 Å, which ranks 0.21 J/m² behind: valence offset −0.41 eV, conduction offset −0.07 eV, dipole +0.30 eV and work of separation 0.73 J/m², with a bare ionisation energy of 5.39 eV for CaTiO₃ and O–Na nearest across (its joined cell's furthest atom, of Na, moved 0.47 Å)"], "bonding": "shortest distance across 2.26 Å (O–Na, the film's atom first); contacts within 1.17 times their covalent radii and 0.7 Å of both atoms' shortest: O–Na 16.5 per nm² at 2.26–2.55 Å, Ti–S 4.4 per nm² at 2.56–2.70 Å, Ti–Na 4.4 per nm² at 2.96–3.08 Å", "structure": {"cell_A": [[0.0, 7.931, 0.0], [-11.448, -3.966, 0.0], [0.0, 0.0, 50.4]], "symbols": "Na S Na Na S Na Na S Na Na S Na Na S Na Na S Na Na S Na Na S Na Na S Na Na S Na Na S Na Na S Na Na S Na Na S Na Na S Na Na S Na Na S Na Na S Na Na S Na Na S Na Na S Na Na S Na Na S Na Na S Na Na S Na Ca Ca O O O O Ti Ti O O Ca Ca O O O O Ti Ti O O Ca Ca O O O O Ti Ti O O Ca Ca O O O O Ti Ti O O Ca Ca O O O O Ti Ti O O Ca Ca O O O O Ti Ti O O Ca Ca O O O O Ti Ti O O Ca Ca O O O O Ti Ti O O Ca Ca O O O O Ti Ti O O Ca Ca O O O O Ti Ti O O Ca Ca O O O O Ti Ti O O Ca Ca O O O O Ti Ti O O Ca Ca O O O O Ti Ti O O Ca Ca O O O O Ti Ti O O Ca Ca O O O O Ti Ti O O", "substrate_atoms": 75, "positions_from_the_learned_potential_A": [[-6.86, 1.32, 7.41], [-9.15, 2.65, 8.26], [-11.44, -3.96, 9.24], [-9.16, 2.64, 11.09], [-11.45, 3.97, 12.03], [-6.87, 1.32, 12.96], [-11.45, 3.97, 14.83], [-6.87, 1.32, 15.76], [-9.16, 2.64, 16.7], [-6.87, 1.32, 18.57], [-9.18, 2.69, 19.39], [-0.16, 0.01, 20.57], [-9.21, 2.63, 22.03], [-8.98, 0.08, 22.84], [-5.84, 1.71, 24.64], [-2.28, 1.32, 7.41], [-4.57, 2.65, 8.26], [-6.86, 3.97, 9.24], [-4.59, 2.64, 11.09], [-6.87, 3.97, 12.03], [-2.29, 1.32, 12.96], [-6.87, 3.97, 14.83], [-2.29, 1.32, 15.76], [-4.58, 2.64, 16.7], [-2.29, 1.32, 18.57], [-4.59, 2.62, 19.56], [-6.92, 3.99, 20.43], [-4.76, 2.57, 22.26], [-4.25, -0.1, 23.45], [-2.02, 1.42, 24.18], [-4.57, 5.29, 7.41], [-6.86, -1.32, 8.26], [-9.15, 0.01, 9.24], [-6.87, -1.33, 11.09], [-9.16, 0.0, 12.03], [-4.58, 5.29, 12.96], [-9.16, 0.0, 14.83], [-4.58, 5.29, 15.76], [-6.87, -1.32, 16.7], [-4.58, 5.29, 18.57], [-6.79, -1.33, 19.49], [-9.12, -0.01, 20.23], [-6.82, -1.22, 22.25], [-7.16, 3.85, 23.3], [-5.14, 5.42, 24.32], [-9.15, -2.64, 7.41], [-11.44, -1.32, 8.26], [-2.28, 3.97, 9.24], [-0.01, 2.64, 11.09], [-2.29, 3.97, 12.03], [-9.16, -2.64, 12.96], [-2.29, 3.97, 14.83], [-9.16, -2.64, 15.76], [-0.0, 2.64, 16.7], [-9.16, -2.64, 18.57], [-0.06, 2.66, 19.56], [-2.4, 4.11, 20.63], [-11.33, -1.1, 22.34], [-11.17, -3.82, 23.4], [-9.15, -2.21, 24.3], [-11.44, 1.32, 7.41], [-2.28, 6.61, 8.26], [-4.57, 0.01, 9.24], [-2.3, 6.61, 11.09], [-4.58, 0.0, 12.03], [0.0, 5.29, 12.96], [-4.58, 0.0, 14.83], [-0.0, 5.29, 15.76], [-2.29, 6.61, 16.7], [-0.0, 5.29, 18.57], [-2.26, 6.59, 19.43], [-4.33, -0.12, 20.6], [-1.73, 6.26, 23.92], [-2.79, 3.87, 23.54], [-9.28, 2.0, 24.62], [-5.42, 5.54, 42.73], [-1.43, 5.68, 42.77], [-4.01, 3.68, 42.98], [-3.45, 0.27, 42.99], [-3.3, 5.86, 41.42], [-1.71, 3.54, 41.44], [-3.57, -0.23, 41.18], [-3.59, 3.75, 41.16], [-3.93, 1.91, 40.85], [-5.54, 4.21, 40.81], [-1.87, 1.98, 39.18], [-5.66, 2.0, 39.18], [-3.23, 4.06, 39.22], [-3.87, -0.48, 39.23], [-5.52, 4.13, 37.69], [-3.89, 1.86, 37.64], [-3.62, 3.85, 37.36], [-3.62, -0.12, 37.36], [-1.71, 3.55, 37.03], [-3.34, 5.82, 37.08], [-5.35, 5.71, 35.47], [-1.58, 5.66, 35.47], [-4.01, 3.63, 35.47], [-3.37, 0.24, 35.47], [-3.34, 5.82, 33.87], [-1.71, 3.55, 33.92], [-3.61, -0.12, 33.59], [-3.62, 3.84, 33.59], [-3.89, 1.86, 33.3], [-5.52, 4.13, 33.25], [-1.88, 1.98, 31.7], [-5.65, 2.03, 31.7], [-3.22, 4.05, 31.7], [-3.86, -0.49, 31.7], [-5.51, 4.09, 30.13], [-3.91, 1.79, 30.04], [-3.61, 3.97, 29.81], [-3.74, -0.05, 29.83], [-1.68, 3.5, 29.53], [-3.32, 5.78, 29.57], [-5.46, 5.75, 27.89], [-1.77, 5.95, 27.77], [-3.92, 3.66, 27.95], [-3.31, 0.01, 27.93], [-3.74, 5.85, 26.21], [-1.66, 3.9, 26.54], [-3.73, -0.24, 26.08], [-3.5, 3.64, 26.04], [-3.45, 1.84, 26.02], [-5.45, 3.63, 25.85], [-1.6, 1.57, 42.73], [-9.06, -2.25, 42.77], [-0.19, 7.64, 42.98], [-11.08, 0.27, 42.99], [-10.93, -2.07, 41.42], [-9.34, 3.54, 41.44], [-11.2, -0.23, 41.18], [-11.23, 3.75, 41.16], [-0.11, 5.88, 40.85], [-1.72, 0.24, 40.81], [-9.51, 1.98, 39.18], [-1.84, 5.96, 39.18], [-10.86, 4.06, 39.22], [-0.05, 3.49, 39.23], [-1.71, 0.16, 37.69], [-0.07, 5.83, 37.64], [-11.25, 3.85, 37.36], [-11.25, -0.12, 37.36], [-9.34, 3.55, 37.03], [-10.97, -2.11, 37.08], [-1.53, 1.74, 35.47], [-9.21, -2.28, 35.47], [-0.2, 7.6, 35.47], [-11.0, 0.24, 35.47], [-10.97, -2.11, 33.87], [-9.34, 3.55, 33.92], [-11.25, -0.12, 33.59], [-11.25, 3.84, 33.59], [-0.07, 5.83, 33.3], [-1.71, 0.16, 33.25], [-9.52, 1.98, 31.7], [-1.84, 6.0, 31.7], [-10.85, 4.05, 31.7], [-0.05, 3.48, 31.7], [-1.69, 0.13, 30.11], [-0.07, 5.78, 30.1], [-11.29, 3.98, 29.83], [-11.33, -0.02, 29.89], [-9.32, 3.57, 29.52], [-10.99, -2.16, 29.55], [-1.75, 1.81, 27.9], [-9.41, -2.21, 27.85], [-0.01, 7.54, 27.89], [-10.8, 0.14, 28.01], [-11.39, -2.15, 26.29], [-9.27, 3.94, 26.13], [-11.2, -0.02, 26.27], [-11.35, 3.95, 25.97], [-11.13, 1.75, 25.89], [-1.72, -0.29, 25.79], [-9.24, 1.57, 42.73], [-5.24, 1.72, 42.77], [-7.83, -0.29, 42.98], [-7.26, 4.24, 42.99], [-7.12, 1.89, 41.42], [-5.52, -0.43, 41.44], [-7.39, 3.73, 41.18], [-7.41, -0.22, 41.16], [-7.75, -2.05, 40.85], [-9.36, 0.24, 40.81], [-5.69, 5.94, 39.18], [-9.48, -1.97, 39.18], [-7.05, 0.1, 39.22], [-7.68, 3.49, 39.23], [-9.34, 0.16, 37.69], [-7.71, -2.1, 37.64], [-7.43, -0.12, 37.36], [-7.43, 3.84, 37.36], [-5.52, -0.41, 37.03], [-7.16, 1.86, 37.08], [-9.17, 1.74, 35.47], [-5.39, 1.69, 35.47], [-7.83, -0.33, 35.47], [-7.18, 4.2, 35.47], [-7.16, 1.86, 33.87], [-5.52, -0.41, 33.92], [-7.43, 3.84, 33.59], [-7.43, -0.12, 33.59], [-7.71, -2.1, 33.3], [-9.34, 0.16, 33.25], [-5.7, 5.94, 31.7], [-9.47, -1.93, 31.7], [-7.03, 0.09, 31.7], [-7.68, 3.48, 31.7], [-9.32, 0.1, 30.24], [-7.69, -2.17, 30.12], [-7.49, 0.01, 29.88], [-7.49, 3.95, 29.86], [-5.53, -0.48, 29.52], [-7.18, 1.79, 29.53], [-9.38, 2.09, 27.81], [-5.54, 1.97, 27.85], [-7.8, -0.5, 28.0], [-7.16, 4.06, 27.89], [-7.58, 1.72, 26.23], [-5.56, 0.0, 26.41], [-7.32, 4.02, 26.0], [-7.56, -0.16, 26.28], [-7.17, -2.1, 25.83], [-9.36, -0.46, 25.87]], "relaxed_positions_A": [[-6.86, 1.32, 7.41], [-9.15, 2.65, 8.26], [-11.44, -3.96, 9.24], [-9.16, 2.64, 11.09], [-11.45, 3.97, 12.03], [-6.87, 1.32, 12.96], [-11.45, 3.97, 14.83], [-6.87, 1.32, 15.76], [-9.16, 2.64, 16.7], [-6.87, 1.32, 18.57], [-9.18, 2.68, 19.41], [-0.16, -0.0, 20.56], [-9.22, 2.64, 22.05], [-8.99, 0.08, 22.89], [-5.81, 1.72, 24.69], [-2.28, 1.32, 7.41], [-4.57, 2.65, 8.26], [-6.86, 3.97, 9.24], [-4.59, 2.64, 11.09], [-6.87, 3.97, 12.03], [-2.29, 1.32, 12.96], [-6.87, 3.97, 14.83], [-2.29, 1.32, 15.76], [-4.58, 2.64, 16.7], [-2.29, 1.32, 18.57], [-4.6, 2.62, 19.57], [-6.92, 3.98, 20.43], [-4.78, 2.57, 22.27], [-4.24, -0.11, 23.49], [-2.03, 1.43, 24.22], [-4.57, 5.29, 7.41], [-6.86, -1.32, 8.26], [-9.15, 0.01, 9.24], [-6.87, -1.33, 11.09], [-9.16, 0.0, 12.03], [-4.58, 5.29, 12.96], [-9.16, 0.0, 14.83], [-4.58, 5.29, 15.76], [-6.87, -1.32, 16.7], [-4.58, 5.29, 18.57], [-6.79, -1.33, 19.5], [-9.12, -0.01, 20.25], [-6.81, -1.23, 22.27], [-7.17, 3.83, 23.36], [-5.16, 5.43, 24.38], [-9.15, -2.64, 7.41], [-11.44, -1.32, 8.26], [-2.28, 3.97, 9.24], [-0.01, 2.64, 11.09], [-2.29, 3.97, 12.03], [-9.16, -2.64, 12.96], [-2.29, 3.97, 14.83], [-9.16, -2.64, 15.76], [0.0, 2.64, 16.7], [-9.16, -2.64, 18.57], [-0.06, 2.66, 19.57], [-2.39, 4.1, 20.62], [-11.31, -1.14, 22.32], [-11.17, -3.83, 23.45], [-9.14, -2.21, 24.35], [-11.44, 1.32, 7.41], [-2.28, 6.61, 8.26], [-4.57, 0.01, 9.24], [-2.3, 6.61, 11.09], [-4.58, 0.0, 12.03], [0.0, 5.29, 12.96], [-4.58, 0.0, 14.83], [0.0, 5.29, 15.76], [-2.29, 6.61, 16.7], [0.0, 5.29, 18.57], [-2.26, 6.58, 19.44], [-4.34, -0.11, 20.59], [-1.75, 6.26, 23.92], [-2.85, 3.88, 23.6], [-9.27, 2.02, 24.65], [-5.42, 5.54, 42.79], [-1.43, 5.68, 42.83], [-4.01, 3.68, 43.04], [-3.45, 0.27, 43.05], [-3.3, 5.86, 41.48], [-1.71, 3.54, 41.5], [-3.57, -0.23, 41.24], [-3.6, 3.75, 41.22], [-3.93, 1.91, 40.91], [-5.54, 4.21, 40.87], [-1.88, 1.98, 39.24], [-5.66, 2.0, 39.24], [-3.24, 4.06, 39.28], [-3.87, -0.48, 39.29], [-5.53, 4.13, 37.75], [-3.89, 1.86, 37.7], [-3.62, 3.85, 37.42], [-3.62, -0.12, 37.42], [-1.71, 3.56, 37.09], [-3.34, 5.82, 37.13], [-5.35, 5.71, 35.53], [-1.58, 5.66, 35.53], [-4.02, 3.63, 35.53], [-3.37, 0.24, 35.53], [-3.35, 5.82, 33.93], [-1.71, 3.56, 33.97], [-3.62, -0.12, 33.64], [-3.62, 3.84, 33.64], [-3.89, 1.86, 33.36], [-5.53, 4.13, 33.31], [-1.89, 1.98, 31.76], [-5.66, 2.03, 31.76], [-3.22, 4.06, 31.76], [-3.87, -0.48, 31.76], [-5.52, 4.09, 30.18], [-3.92, 1.79, 30.1], [-3.62, 3.97, 29.85], [-3.73, -0.05, 29.88], [-1.68, 3.49, 29.59], [-3.32, 5.78, 29.62], [-5.46, 5.77, 27.93], [-1.78, 5.96, 27.82], [-3.9, 3.65, 28.0], [-3.32, 0.01, 27.98], [-3.74, 5.84, 26.26], [-1.65, 3.9, 26.58], [-3.73, -0.24, 26.11], [-3.5, 3.65, 26.07], [-3.45, 1.83, 26.06], [-5.45, 3.63, 25.91], [-1.61, 1.57, 42.79], [-9.06, -2.25, 42.83], [-0.2, 7.64, 43.04], [-11.08, 0.27, 43.05], [-10.94, -2.07, 41.48], [-9.34, 3.54, 41.5], [-11.21, -0.23, 41.24], [-11.23, 3.75, 41.22], [-0.12, 5.88, 40.91], [-1.73, 0.24, 40.87], [-9.51, 1.98, 39.24], [-1.85, 5.96, 39.24], [-10.87, 4.06, 39.28], [-0.05, 3.49, 39.29], [-1.71, 0.16, 37.75], [-0.08, 5.83, 37.7], [-11.25, 3.85, 37.42], [-11.25, -0.12, 37.42], [-9.34, 3.56, 37.09], [-10.98, -2.11, 37.13], [-1.54, 1.74, 35.53], [-9.21, -2.28, 35.53], [-0.2, 7.6, 35.53], [-11.0, 0.24, 35.53], [-10.98, -2.11, 33.93], [-9.34, 3.56, 33.97], [-11.25, -0.12, 33.64], [-11.25, 3.84, 33.64], [-0.08, 5.83, 33.36], [-1.71, 0.16, 33.31], [-9.52, 1.98, 31.76], [-1.84, 6.0, 31.76], [-10.85, 4.06, 31.76], [-0.05, 3.48, 31.76], [-1.69, 0.14, 30.16], [-0.07, 5.77, 30.16], [-11.29, 3.98, 29.87], [-11.33, -0.02, 29.93], [-9.33, 3.57, 29.57], [-10.98, -2.15, 29.6], [-1.76, 1.82, 27.94], [-9.42, -2.19, 27.89], [-0.01, 7.55, 27.93], [-10.8, 0.14, 28.06], [-11.41, -2.16, 26.34], [-9.28, 3.95, 26.18], [-11.21, -0.02, 26.32], [-11.35, 3.95, 26.01], [-11.11, 1.76, 25.94], [-1.73, -0.3, 25.83], [-9.24, 1.57, 42.79], [-5.25, 1.72, 42.83], [-7.83, -0.29, 43.04], [-7.26, 4.24, 43.05], [-7.12, 1.89, 41.48], [-5.53, -0.42, 41.5], [-7.39, 3.74, 41.24], [-7.41, -0.22, 41.22], [-7.75, -2.05, 40.91], [-9.36, 0.24, 40.87], [-5.69, 5.94, 39.24], [-9.48, -1.97, 39.24], [-7.05, 0.1, 39.28], [-7.68, 3.49, 39.29], [-9.34, 0.16, 37.75], [-7.71, -2.1, 37.7], [-7.44, -0.12, 37.42], [-7.44, 3.84, 37.42], [-5.53, -0.41, 37.09], [-7.16, 1.86, 37.13], [-9.17, 1.74, 35.53], [-5.4, 1.69, 35.53], [-7.83, -0.33, 35.53], [-7.19, 4.2, 35.53], [-7.16, 1.86, 33.93], [-5.53, -0.41, 33.97], [-7.43, 3.84, 33.64], [-7.44, -0.12, 33.64], [-7.71, -2.1, 33.36], [-9.34, 0.16, 33.31], [-5.7, 5.94, 31.76], [-9.47, -1.93, 31.76], [-7.04, 0.09, 31.76], [-7.68, 3.48, 31.76], [-9.32, 0.1, 30.29], [-7.7, -2.17, 30.18], [-7.49, 0.01, 29.92], [-7.49, 3.96, 29.91], [-5.53, -0.49, 29.58], [-7.18, 1.79, 29.58], [-9.39, 2.09, 27.86], [-5.53, 1.97, 27.9], [-7.79, -0.51, 28.05], [-7.16, 4.06, 27.94], [-7.58, 1.72, 26.28], [-5.57, -0.0, 26.45], [-7.33, 4.02, 26.04], [-7.56, -0.16, 26.32], [-7.17, -2.1, 25.88], [-9.37, -0.48, 25.94]], "largest_force_eV_per_A": 0.077}, "notes_on_the_results": {"warnings": ["The joined cell has rearranged, moving an atom of Na in Na₂S by 2.3 Å, and another search could end elsewhere."]}, "run_times": ["structure search with the learned potential PET-MAD and D3 (225 atoms): 986 s on 16 vCPUs (AMD EPYC).", "r²SCAN+rVV10 potentials and edges of a bulk crystal in our DFT code, 2 runs (3 to 20 atoms): 4 to 10 s each on 16 vCPUs (AMD EPYC).", "HSE06 band edges of a bulk crystal in our DFT code (3 atoms): 6 s on 16 vCPUs (AMD EPYC).", "HSE06 band edges of a bulk crystal in our DFT code (20 atoms): 12 s on 60 vCPUs (AMD EPYC).", "r²SCAN+rVV10 relaxation of a slab in our DFT code, 5 runs (75 to 225 atoms): 24 to 792 s each on 16 vCPUs (AMD EPYC, Intel Xeon).", "r²SCAN+rVV10 single point of a slab in our DFT code, 5 runs (75 to 225 atoms): 68 to 460 s each on 16 vCPUs (AMD EPYC, Intel Xeon)."]}